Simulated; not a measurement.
{"material": "P-43m Cu₃VSe₄(100) on I-42m Ag₂ZnSnS₄(001)", "family": "junctions of semiconductors and insulators", "design": {"substrate": "Ag2ZnSnS4", "film": "Cu3VSe4", "fit": 1}, "method": "One abrupt interface between two stoichiometric slabs in vacuum, at 0 K, with the film strained to the substrate. Indices are on the axes of each space group's standard setting. Each crystal was relaxed beforehand in r²SCAN+rVV10 in VASP. The learned potential PET-MAD ranked its faces and endings, and with D3 chose the arrangement, and but for magnetic metals and some other magnets set the film's thinning and inner displacements and each slab's far face, which DFT holds as they are. r²SCAN+rVV10 in our DFT code (PAW, 480 eV, dipole correction) relaxed up to 6 Å on each side of the interface, and the same atoms of each slab alone, for up to three pairs of endings. The values are those of the pair with the highest work of separation less the cost of its two cuts, which is the potential's less what the bare slabs gain in DFT. That pair's bare film is then compared, by its shape, with a table, made once beforehand, of the substrates that this library's calculations relaxed for the same cut of its face. Here the most like of them lies clearly above the lowest in a cell that tiles this one, of those with no more paired anions. So the film is also started from that lowest slab, strained to fit, and relaxed and run in the same way as the search's. It ends 0.24 J/m² lower, so the work of separation, the film's bare levels and the dipole are that film's. The field that carries the film's band edges to the interface in the joined cell is still fitted with the search's own film. Band edges are those of the unstrained bulk crystals in HSE06, plus any spin–orbit shift, lined up by the atoms' potentials in each slab's middle, and followed to the interface along any field there. The spin–orbit shifts of Ag₂ZnSnS₄ and Cu₃VSe₄ are from r²SCAN in VASP.", "check_against_measurements": {"summary": "The valence offsets were compared with published measurements on 103 pairs, whatever face was measured, and the conduction offsets on 40, many of them derived from measured gaps. They were 0.91 and 0.93 eV off (root mean square). Half of the valence offsets were within 0.38 eV, but 19 missed by over 1 eV, and the worst by 3.9 eV. Sorted afterwards, those with a face that is said to be made neutral by a partly filled plane, or with a warning of a field, did no better than predicting no change, and those with a gap of over 6 eV were about 1.2 eV off. The work and the dipole are unchecked. About a fifth of the library was added after this comparison: most of its magnets, ordered alloys and semimetals, every crystal of over 24 atoms, and those with Pr, Nd or a noble gas.", "properties": {"valence offset": {"bar": "missed, with a mean error in a change of 0.92 eV, against a bar of 0.35 and 1.76 for predicting no change", "least_change_taken_as_resolved": "0.95 eV"}, "conduction offset": {"bar": "missed, with a mean error in a change of 0.70 eV, against a bar of 0.35 and 1.42 for predicting no change", "least_change_taken_as_resolved": "0.95 eV"}}}, "known_limit": "Our DFT code often warns that a k-mesh, which is shifted off Γ, lacks the crystal's symmetry. For 107 bulk crystals with that warning, the HSE06 gaps were within 0.1 eV of VASP's. Its effect on the slabs is untested.", "warnings": ["Nothing tests how far the two crystals would react in time, or whether this interface could be grown. Other faces, endings or oxygen contents can give very different values."], "caution": "Some of these results are doubtful; see the notes after them.", "substrate": {"formula": "Ag2ZnSnS4", "space_group": "I-42m", "lattice_lengths_A": [5.451, 5.451, 12.152], "face": "(001)", "cells_in_the_ending": 1, "outer_planes_before_relaxing": "Ag, S₂ at 1.6 Å (the cut goes through a plane of Ag₂, and leaves it partly filled, with Ag)", "on_the_relaxed_bare_face": "each element's outermost atom lies at a depth of 0.0 Å for Ag, 0.5 Å for S, 1.8 Å for Zn and 1.9 Å for Sn", "hse06_gap_eV": 1.32, "r2scan_rvv10_gap_without_spin_orbit_coupling_eV": 0.64, "spin_orbit_coupling_included": true, "bare_ionisation_energy_eV": 5.58, "bare_electron_affinity_eV": 4.26}, "film": {"formula": "Cu3VSe4", "space_group": "P-43m", "lattice_lengths_A": [5.546, 5.546, 5.546], "face": "(100)", "cells_in_the_ending": 2, "outer_planes_before_relaxing": "Cu, Se₄ at 1.4 Å, Cu₄V₂ at 2.8 Å", "on_the_relaxed_bare_face": "each element's outermost atom lies at a depth of 0.0 Å for Se, 1.3 Å for Cu and 1.5 Å for V", "note": "The lattice lengths are the unstrained crystal's, and the bare levels the strained film's.", "hse06_gap_eV": 1.7, "r2scan_rvv10_gap_without_spin_orbit_coupling_eV": 0.99, "spin_orbit_coupling_included": true, "bare_ionisation_energy_eV": 5.95, "bare_electron_affinity_eV": 4.25}, "fit": "2 cells of Cu₃VSe₄(100) on 2 of Ag₂ZnSnS₄(001), with [01-1] along [110], in 59.4 Å² and 128 atoms; the film is strained by −1.7% and −1.7% in the plane and +1.1% along its normal", "values": {"valence_offset_eV": 0.19, "conduction_offset_eV": 0.56, "work_of_separation_J_per_m2": 0.75, "shortest_distance_across_A": 2.3, "interface_dipole_eV": 0.55, "alignment": "staggered (type II), with the lower conduction edge in Ag₂ZnSnS₄ and the higher valence edge in Cu₃VSe₄"}, "standard_errors": {}, "definitions": {"valence_offset_eV": "The film's valence edge less the substrate's.", "conduction_offset_eV": "The film's conduction edge less the substrate's.", "work_of_separation_J_per_m2": "The energy to part the interface into two relaxed slabs, with the film still strained.", "shortest_distance_across_A": "The shortest distance between an atom of the substrate and one of the film.", "interface_dipole_eV": "How far joining raises the film's levels against the substrate's, from where a common vacuum level puts them."}, "search": ["the learned potential PET-MAD, with D3's dispersion, relaxed 32 placings, and has a work of separation of 1.05 J/m² for this one, against its own bare slabs", "Ag₂ZnSnS₄ ends, before relaxing and in one cell of its face, in Ag, S₂ at 1.6 Å (the cut goes through a plane of Ag₂, and leaves it partly filled, with Ag)", "Cu₃VSe₄(100) is made neutral by a partly filled outer plane, and ends, before relaxing and in 2 cells of its face, in Cu, Se₄ at 1.4 Å, Cu₄V₂ at 2.8 Å"], "other_endings": [], "bonding": "shortest distance across 2.30 Å (Cu–S, the film's atom first); contacts within 1.17 times their covalent radii and 0.7 Å of both atoms' shortest: Cu–S 3.4 per nm² at 2.30 Å, Se–Ag 6.7 per nm² at 2.64–2.77 Å", "structure": {"cell_A": [[5.451, 5.451, 0.0], [-5.451, 5.451, 0.0], [0.0, 0.0, 60.48]], "symbols": "Ag S S Zn Sn S S Ag Ag S S Zn Sn S S Ag Ag S S Zn Sn S S Ag Ag S S Zn Sn S S Ag Ag S S Zn Sn S S Ag Ag S S Zn Sn S S Ag Ag S S Zn Sn S S Ag Ag S S Zn Sn S S Ag Cu Se Se Se Se Cu Cu V Cu Cu V Se Se Se Se Cu Cu Se Se Se Se Cu Cu V Cu Cu V Se Se Se Se Cu Cu Se Se Se Se Cu Cu V Cu Cu V Se Se Se Se Cu Cu Se Se Se Se Cu Cu V Cu Cu V Se Se Se Se Cu", "substrate_atoms": 64, "positions_from_the_learned_potential_A": [[-2.73, 5.46, 7.69], [1.13, 1.62, 8.1], [-1.14, 9.29, 8.09], [2.72, 2.73, 9.49], [-0.0, 0.0, 9.54], [-1.43, 6.85, 10.93], [1.42, 4.07, 10.93], [0.0, 2.73, 12.57], [-2.73, 5.45, 12.57], [4.12, 4.12, 14.21], [1.33, 1.33, 14.21], [0.0, 0.0, 15.61], [2.73, 2.73, 15.61], [1.33, 4.12, 17.01], [-1.33, 6.78, 17.01], [-2.73, 5.45, 18.65], [0.0, 2.73, 18.65], [1.4, 1.4, 20.29], [4.05, 4.05, 20.29], [2.73, 2.73, 21.69], [0.0, 0.0, 21.69], [-1.4, 6.85, 23.09], [1.4, 4.05, 23.09], [0.0, 2.73, 24.73], [-2.73, 5.45, 24.73], [-1.31, 9.56, 26.37], [1.31, 1.33, 26.38], [5.4, 5.49, 27.79], [2.71, 2.75, 27.76], [1.54, 4.3, 29.19], [-1.42, 6.66, 29.15], [0.0, 8.18, 30.43], [2.72, 5.46, 7.69], [1.13, 7.08, 8.1], [-1.14, 3.84, 8.09], [-2.73, 2.73, 9.49], [-0.0, 5.45, 9.54], [4.03, 6.85, 10.93], [-4.03, 4.07, 10.93], [0.0, 8.18, 12.57], [2.73, 5.45, 12.57], [-1.33, 4.12, 14.21], [1.33, 6.78, 14.21], [0.0, 5.45, 15.61], [-2.73, 2.73, 15.61], [-4.12, 4.12, 17.01], [-1.33, 1.33, 17.01], [2.73, 5.45, 18.65], [0.0, 8.18, 18.65], [1.4, 6.85, 20.29], [-1.4, 4.05, 20.29], [-2.73, 2.73, 21.69], [0.0, 5.45, 21.69], [-1.4, 1.4, 23.09], [-4.05, 4.05, 23.09], [0.0, 8.18, 24.73], [2.73, 5.45, 24.73], [-1.31, 4.12, 26.38], [1.31, 6.79, 26.37], [0.05, 5.4, 27.78], [2.75, 8.15, 27.76], [-4.01, 4.24, 29.15], [3.92, 6.61, 29.2], [0.0, 2.74, 30.19], [2.74, 5.45, 52.79], [1.35, 4.07, 51.64], [-1.34, 1.39, 51.64], [-4.02, 4.16, 51.71], [-1.43, 6.74, 51.71], [-2.68, 8.16, 50.3], [-0.02, 5.5, 50.29], [2.73, 5.45, 50.23], [2.68, 8.2, 50.3], [0.02, 10.87, 50.29], [-2.72, 5.45, 50.31], [1.38, 6.8, 48.89], [4.08, 4.1, 48.9], [-4.07, 6.8, 48.92], [-1.37, 4.1, 48.92], [2.73, 5.45, 47.49], [-2.72, 5.45, 47.49], [1.38, 4.11, 46.07], [4.08, 6.79, 46.06], [-4.07, 4.11, 46.07], [-1.37, 6.79, 46.06], [-2.71, 8.18, 44.7], [0.01, 5.45, 44.68], [2.73, 5.45, 44.68], [-2.71, 2.73, 44.7], [-5.44, 5.45, 44.68], [-2.72, 5.45, 44.68], [1.39, 6.81, 43.31], [4.07, 4.1, 43.3], [-4.06, 6.81, 43.31], [-1.38, 4.1, 43.3], [2.73, 5.45, 41.88], [-2.72, 5.45, 41.88], [1.38, 4.11, 40.46], [4.08, 6.79, 40.46], [-4.07, 4.11, 40.46], [-1.37, 6.79, 40.46], [-2.71, 8.18, 39.09], [0.01, 5.45, 39.07], [2.73, 5.45, 39.08], [-2.71, 2.73, 39.09], [-5.44, 5.45, 39.07], [-2.72, 5.45, 39.08], [1.39, 6.81, 37.7], [4.07, 4.1, 37.7], [-4.06, 6.81, 37.7], [-1.38, 4.1, 37.7], [2.73, 5.46, 36.28], [-2.72, 5.45, 36.28], [1.38, 4.1, 34.87], [4.08, 6.81, 34.87], [-4.07, 4.11, 34.86], [-1.37, 6.8, 34.86], [-2.71, 8.19, 33.47], [0.02, 5.47, 33.48], [2.73, 5.45, 33.51], [2.71, 8.17, 33.47], [0.0, 10.9, 33.48], [-2.72, 5.45, 33.49], [1.46, 6.71, 32.08], [4.0, 4.18, 32.09], [-4.05, 6.78, 32.09], [-1.39, 4.12, 32.1], [-2.72, 5.45, 30.6]], "relaxed_positions_A": [[-2.73, 5.46, 7.69], [1.13, 1.62, 8.1], [-1.14, 9.29, 8.09], [2.72, 2.73, 9.49], [-0.0, 0.0, 9.54], [-1.43, 6.85, 10.93], [1.42, 4.07, 10.93], [0.0, 2.73, 12.57], [-2.73, 5.45, 12.57], [4.12, 4.12, 14.21], [1.33, 1.33, 14.21], [0.0, 0.0, 15.61], [2.73, 2.73, 15.61], [1.33, 4.12, 17.01], [-1.33, 6.78, 17.01], [-2.73, 5.45, 18.65], [0.0, 2.73, 18.65], [1.4, 1.4, 20.29], [4.05, 4.05, 20.29], [2.73, 2.73, 21.69], [0.0, 0.0, 21.69], [-1.4, 6.85, 23.09], [1.4, 4.05, 23.09], [0.0, 2.73, 24.73], [-2.73, 5.45, 24.73], [-1.3, 9.56, 26.36], [1.31, 1.34, 26.37], [5.4, 5.5, 27.78], [2.71, 2.75, 27.76], [1.55, 4.31, 29.2], [-1.43, 6.66, 29.15], [0.0, 8.18, 30.43], [2.72, 5.46, 7.69], [1.13, 7.08, 8.1], [-1.14, 3.84, 8.09], [-2.73, 2.73, 9.49], [-0.0, 5.45, 9.54], [4.03, 6.85, 10.93], [-4.03, 4.07, 10.93], [0.0, 8.18, 12.57], [2.73, 5.45, 12.57], [-1.33, 4.12, 14.21], [1.33, 6.78, 14.21], [0.0, 5.45, 15.61], [-2.73, 2.73, 15.61], [-4.12, 4.12, 17.01], [-1.33, 1.33, 17.01], [2.73, 5.45, 18.65], [0.0, 8.18, 18.65], [1.4, 6.85, 20.29], [-1.4, 4.05, 20.29], [-2.73, 2.73, 21.69], [0.0, 5.45, 21.69], [-1.4, 1.4, 23.09], [-4.05, 4.05, 23.09], [0.0, 8.18, 24.73], [2.73, 5.45, 24.73], [-1.31, 4.12, 26.37], [1.31, 6.79, 26.37], [0.05, 5.4, 27.78], [2.75, 8.15, 27.76], [-4.02, 4.25, 29.15], [3.91, 6.6, 29.2], [0.0, 2.73, 30.14], [2.73, 5.45, 52.78], [1.34, 4.07, 51.63], [-1.34, 1.39, 51.63], [-4.02, 4.16, 51.7], [-1.43, 6.74, 51.7], [-2.68, 8.16, 50.28], [-0.02, 5.5, 50.28], [2.73, 5.45, 50.21], [2.68, 8.2, 50.28], [0.02, 10.86, 50.28], [-2.72, 5.45, 50.3], [1.38, 6.8, 48.88], [4.08, 4.1, 48.88], [-4.07, 6.8, 48.9], [-1.37, 4.1, 48.91], [2.73, 5.45, 47.47], [-2.72, 5.45, 47.47], [1.38, 4.11, 46.05], [4.08, 6.79, 46.05], [-4.07, 4.11, 46.05], [-1.37, 6.79, 46.05], [-2.72, 8.18, 44.68], [0.01, 5.45, 44.66], [2.73, 5.45, 44.67], [-2.72, 2.73, 44.68], [-5.44, 5.45, 44.66], [-2.72, 5.45, 44.67], [1.39, 6.81, 43.29], [4.07, 4.1, 43.29], [-4.06, 6.81, 43.29], [-1.38, 4.1, 43.29], [2.73, 5.45, 41.87], [-2.72, 5.45, 41.87], [1.38, 4.11, 40.45], [4.08, 6.79, 40.44], [-4.07, 4.11, 40.45], [-1.37, 6.79, 40.44], [-2.72, 8.18, 39.08], [0.01, 5.45, 39.06], [2.73, 5.45, 39.06], [-2.72, 2.73, 39.08], [-5.44, 5.45, 39.06], [-2.72, 5.45, 39.06], [1.39, 6.81, 37.69], [4.07, 4.1, 37.68], [-4.06, 6.81, 37.69], [-1.38, 4.1, 37.68], [2.73, 5.45, 36.27], [-2.72, 5.45, 36.27], [1.37, 4.09, 34.87], [4.09, 6.82, 34.87], [-4.07, 4.1, 34.85], [-1.37, 6.81, 34.85], [-2.7, 8.19, 33.47], [0.02, 5.47, 33.48], [2.73, 5.45, 33.51], [2.72, 8.17, 33.47], [-0.01, 10.89, 33.48], [-2.72, 5.45, 33.49], [1.46, 6.72, 32.08], [4.0, 4.19, 32.08], [-4.05, 6.78, 32.09], [-1.39, 4.12, 32.09], [-2.72, 5.45, 30.62]], "largest_force_eV_per_A": 0.023}, "notes_on_the_results": {"warnings": ["Ag₂ZnSnS₄'s bare levels, and so the dipole, are those of its partly filled plane, and may be far from a real surface's. So may the line-up, where the crystals hardly bond.", "Cu₃VSe₄'s bare levels, and so the dipole, are those of its partly filled plane, and may be far from a real surface's. So may the line-up, where the crystals hardly bond.", "Alone, the slab of Cu₃VSe₄ has rearranged, moving an atom of Cu by 3.9 Å. Its bare levels are that slab's, and the work is measured against it.", "The joined cell is the search's own, and wasn't started again from the lower bare film, so it may not be the lowest. A lower one would have a higher work, and could have another line-up and dipole.", "The comparison with measurements had each search's own bare slabs and joined cell, so it doesn't test a work that is found this way."]}, "run_times": ["structure search with the learned potential PET-MAD and D3 (128 atoms): 180 s on 16 vCPUs (AMD EPYC).", "r²SCAN+rVV10 potentials and edges of a bulk crystal in our DFT code, 2 runs (8 atoms): 5 to 6 s each on 16 vCPUs (AMD EPYC, Intel Xeon).", "HSE06 band edges of a bulk crystal in our DFT code, 2 runs (8 atoms): 11 to 12 s each on 16 vCPUs (AMD EPYC, Intel Xeon).", "r²SCAN+rVV10 relaxation of a slab in our DFT code, 3 runs (64 to 128 atoms): 53 to 191 s each on 16 vCPUs (AMD EPYC, Intel Xeon).", "r²SCAN+rVV10 single point of a slab in our DFT code, 3 runs (64 to 128 atoms): 63 to 639 s each on 16 vCPUs (AMD EPYC).", "r²SCAN+rVV10 relaxation of the film that starts from the table's slab in our DFT code (64 atoms): 148 s on 16 vCPUs (Intel Xeon).", "r²SCAN+rVV10 single point of the film that starts from the table's slab in our DFT code (64 atoms): 132 s on 16 vCPUs (Intel Xeon).", "HSE06 band edges of Ag₂ZnSnS₄, at listed points and over the zone, in our DFT code (8 atoms): 12 s on 16 vCPUs (AMD EPYC).", "HSE06 band edges of Cu₃VSe₄, at listed points and over the zone, in our DFT code (8 atoms): 19 s on 16 vCPUs (AMD EPYC)."]}